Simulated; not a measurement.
{"material": "LiRuGa2", "structure_type": "space group Fm-3m", "space_group": "Fm-3m (225)", "method": "Plane-wave PAW DFT, on a perfect, fully ordered crystal. r²SCAN, PBEsol and RPBE each relaxed it at 0 K within its space group, and searched its primitive cell for a lower electronic or magnetic state. Each keeps its own lattice. The main method is r²SCAN, whose lattice and moments any further method takes, with no such search. Spin–orbit coupling is left out unless it's named. The values are thermal means at 295 K over the interpolated bands' Fermi surface, of both spins. ρλ is the resistivity times the mean free path if every state has the same path, and at equal specularity and reflection a lower one usually means that walls and grain boundaries cost less. Its mean is that of the mean conductivity. The ballistic conductance is per area of the named plane. Sheets are counted in the double-zone scheme where the space group sticks bands together. These values have no lab check of their own.", "conventional_cell_by_method": {"r²SCAN": {"a_A": 6.0014}, "PBEsol": {"a_A": 5.9813}, "RPBE": {"a_A": 6.1161}}, "primitive_cell_in_r²SCAN": {"vectors_A": [[0.0, 3.0007, 3.0007], [3.0007, 0.0, 3.0007], [3.0007, 3.0007, 0.0]], "fractional_sites": [["Li", 0.0, 0.0, 0.0], ["Ru", 0.5, 0.5, 0.5], ["Ga", 0.25, 0.25, 0.25], ["Ga", 0.75, 0.75, 0.75]]}, "by_method": {"r²SCAN": {"rho_lambda_1e-16_ohm_m2": 8.77, "ballistic_conductance_1e15_S_m2": {"(001)": 0.857, "(110)": 0.853, "(111)": 0.847, "mean over all planes": 0.855}, "area_of_both_spins_per_A2": 34.8, "mean_speed_1e5_m_s": 8.07, "states_per_eV_and_atom": 0.39}, "PBEsol": {"rho_lambda_1e-16_ohm_m2": 8.62, "ballistic_conductance_1e15_S_m2": {"(001)": 0.873, "(110)": 0.867, "(111)": 0.861, "mean over all planes": 0.87}, "area_of_both_spins_per_A2": 35.4, "mean_speed_1e5_m_s": 7.77, "states_per_eV_and_atom": 0.404}, "RPBE": {"rho_lambda_1e-16_ohm_m2": 8.93, "ballistic_conductance_1e15_S_m2": {"(001)": 0.847, "(110)": 0.836, "(111)": 0.83, "mean over all planes": 0.84}, "area_of_both_spins_per_A2": 34.2, "mean_speed_1e5_m_s": 7.4, "states_per_eV_and_atom": 0.437}, "r²SCAN with spin–orbit coupling": {"rho_lambda_1e-16_ohm_m2": 8.83, "ballistic_conductance_1e15_S_m2": {"(001)": 0.85, "(110)": 0.848, "(111)": 0.842, "mean over all planes": 0.849}, "area_of_both_spins_per_A2": 34.6, "mean_speed_1e5_m_s": 7.99, "states_per_eV_and_atom": 0.391}, "LAK": {"rho_lambda_1e-16_ohm_m2": 8.81, "ballistic_conductance_1e15_S_m2": {"(001)": 0.85, "(110)": 0.851, "(111)": 0.846, "mean over all planes": 0.851}, "area_of_both_spins_per_A2": 34.7, "mean_speed_1e5_m_s": 8.1, "states_per_eV_and_atom": 0.386}, "TASK": {"rho_lambda_1e-16_ohm_m2": 8.78, "ballistic_conductance_1e15_S_m2": {"(001)": 0.856, "(110)": 0.853, "(111)": 0.846, "mean over all planes": 0.855}, "area_of_both_spins_per_A2": 34.8, "mean_speed_1e5_m_s": 8.66, "states_per_eV_and_atom": 0.363}, "HSE06": {"rho_lambda_1e-16_ohm_m2": 8.72, "ballistic_conductance_1e15_S_m2": {"(001)": 0.865, "(110)": 0.858, "(111)": 0.851, "mean over all planes": 0.86}, "area_of_both_spins_per_A2": 35.1, "mean_speed_1e5_m_s": 9.29, "states_per_eV_and_atom": 0.337}}, "mean_rho_lambda": {"range_across_methods_as_percent_of_their_mean": 3.5, "over_copper's_in_the_same_functional": {"r²SCAN": 1.33, "PBEsol": 1.32, "RPBE": 1.29, "r²SCAN with spin–orbit coupling": 1.34, "LAK": 1.34, "TASK": 1.34, "HSE06": 1.32}}, "sheets_in_r²SCAN_at_0_K_with_at_least_1_percent_of_the_area": [{"copies": 1, "form": "open", "percent_of_the_area": 47.0, "mean_speed_1e5_m_s": 7.27}, {"copies": 1, "form": "closed, around holes", "percent_of_the_area": 22.0, "mean_speed_1e5_m_s": 12.0}, {"copies": 3, "form": "closed, around electrons", "percent_of_the_area": 30.0, "mean_speed_1e5_m_s": 6.49}], "percent_of_the_projected_states_within_0.1_eV_of_the_Fermi_level_in_r²SCAN": {"Li s": 1, "Li p": 1, "Ru s": 3, "Ru p": 2, "Ru d": 53, "Ga s": 5, "Ga p": 36, "Ga d": 1}, "run_times": ["r²SCAN relaxation of the crystal, with a search for lower electronic states, in the DFT code (4 atoms): 46 s on 32 vCPUs (AMD EPYC).", "PBEsol relaxation of the crystal, with a search for lower electronic states, in the DFT code (4 atoms): 22 s on 32 vCPUs (AMD EPYC 9755).", "RPBE relaxation of the crystal, with a search for lower electronic states, in the DFT code (4 atoms): 26 s on 32 vCPUs (Intel Xeon).", "r²SCAN Fermi surface, in the DFT code (4 atoms): 7 s on 16 vCPUs (AMD EPYC).", "PBEsol Fermi surface, in the DFT code (4 atoms): 7 s on 16 vCPUs (AMD EPYC).", "RPBE Fermi surface, in the DFT code (4 atoms): 5 s on 16 vCPUs (AMD EPYC 9R45).", "r²SCAN with spin–orbit coupling Fermi surface, in the DFT code (4 atoms): 11 s on 16 vCPUs (AMD EPYC).", "LAK Fermi surface, in the DFT code (4 atoms): 13 s on 16 vCPUs (Intel Xeon).", "TASK Fermi surface, in the DFT code (4 atoms): 6 s on 16 vCPUs (AMD EPYC).", "HSE06 Fermi surface, in the DFT code (4 atoms): 18 s on 16 vCPUs (Intel Xeon)."]}